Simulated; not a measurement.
{"series": "Selective deposition: each precursor on a layer of EtOH [ethanol] on bare Mo(110)", "what_changes": "the precursor", "about": "These values are gathered from the members' own records, and the series may have further members that aren't given here. A pair of members is compared in the methods that have both. The methods disagree on it if two put it in opposite orders, each by more than any stated margin, and it's otherwise too close to tell if one is within that margin. Signs are counted likewise. A percentage is null where the mean size is within the margin. Agreement between methods doesn't show that they're right.", "quantities": [{"quantity": "the whole precursor's adsorption energy on the full layer, in eV", "methods_and_checks": ["Plane-wave PAW DFT on slabs in the DFT code. Learned potentials proposed the structures, r²SCAN+rVV10 converged them, and any other method is a single point on those. Energies have no zero-point terms. Each member has the fastest of its searched reactions, by transition-state theory at 250 °C and 10 Pa, so the sort can change along the series. A product can fall back until its by-product leaves, or until a further step uses it up, which is assumed to take a second. An H atom that splits off an arriving molecule on a metal is assumed not to return. The layer is one packing in a small periodic cell, on an ideal slab, and a missing molecule repeats in every cell. A real layer has a range of gaps, and boundaries and dirt, and can spread aside to make room. A co-reactant can also change it, as by hydrolysing a silane's remaining ligands. So these numbers don't say whether a real film grows. No barrier in a layer has been checked against a measurement. Forty cases on layers were searched again, from another seed and with twice the effort. In r²SCAN+rVV10, 76 bound states moved by 0.06 eV on average (5% of the binding), and three were lower by 0.2 to 0.9 eV. 126 reactions' tops moved by 0.15 eV (13% of their mean distance from the gas's level): 12 were lower by 0.2 to 1.3 eV, and 14 higher by 0.2 to 1.0. So the fastest rate at 250 °C moved over a hundredfold on 17 of 75 faces. Both searches share their potentials and their rules for sites, and can miss the same path. These are calculated steps on ideal slabs, and no forecast of whether or where a film grows, even where the methods agree. A rule that we built on such steps called 22 of 50 published cases of selective deposition rightly (44%), where always saying “no selectivity” gets 25."], "members": [{"member": "Hf(NMe₂)₄ [tetrakis(dimethylamido)hafnium]", "r²SCAN+rVV10": -0.63, "rev-vdW-DF2": -0.56, "optB88-vdW": -0.87}, {"member": "HfCl₄ [hafnium tetrachloride]", "r²SCAN+rVV10": -0.41, "rev-vdW-DF2": -0.39, "optB88-vdW": -0.59}, {"member": "Mo(PhEt)₂ [bis(ethylbenzene)molybdenum]", "r²SCAN+rVV10": -0.62, "rev-vdW-DF2": -0.53, "optB88-vdW": -0.79}, {"member": "MoCl₅ [molybdenum pentachloride]", "note": "It's held by a transfer of charge, with no bond, and so this depends on its coverage.", "r²SCAN+rVV10": -2.65, "rev-vdW-DF2": -2.12, "optB88-vdW": -2.4}, {"member": "MoF₆ [molybdenum hexafluoride]", "note": "It's held by a transfer of charge, with no bond, and so this depends on its coverage.", "r²SCAN+rVV10": -2.45, "rev-vdW-DF2": -1.98, "optB88-vdW": -2.25}, {"member": "MoOCl₄ [tetrachlorooxomolybdenum]", "note": "It's held by a transfer of charge, with no bond, and so this depends on its coverage.", "r²SCAN+rVV10": -2.88, "rev-vdW-DF2": -2.41, "optB88-vdW": -2.67}, {"member": "MoO₂Cl₂ [dichlorodioxomolybdenum]", "note": "It binds more strongly beyond a barrier to its entry. It's held by a transfer of charge, with no bond, and so this depends on its coverage.", "r²SCAN+rVV10": -1.24, "rev-vdW-DF2": -1.04, "optB88-vdW": -1.24}, {"member": "Ru(EtCp)₂ [bis(ethylcyclopentadienyl)ruthenium]", "r²SCAN+rVV10": -0.69, "rev-vdW-DF2": -0.59, "optB88-vdW": -0.84}]}, {"quantity": "the energy of the fastest reaction's top on the full layer, from the reactants, in eV"}, {"quantity": "the whole precursor's adsorption energy on the layer with one molecule missing, in eV", "methods_and_checks": ["Plane-wave PAW DFT on slabs in the DFT code. Learned potentials proposed the structures, r²SCAN+rVV10 converged them, and any other method is a single point on those. Energies have no zero-point terms. Each member has the fastest of its searched reactions, by transition-state theory at 250 °C and 10 Pa, so the sort can change along the series. A product can fall back until its by-product leaves, or until a further step uses it up, which is assumed to take a second. An H atom that splits off an arriving molecule on a metal is assumed not to return. The layer is one packing in a small periodic cell, on an ideal slab, and a missing molecule repeats in every cell. A real layer has a range of gaps, and boundaries and dirt, and can spread aside to make room. A co-reactant can also change it, as by hydrolysing a silane's remaining ligands. So these numbers don't say whether a real film grows. No barrier in a layer has been checked against a measurement. Forty cases on layers were searched again, from another seed and with twice the effort. In r²SCAN+rVV10, 76 bound states moved by 0.06 eV on average (5% of the binding), and three were lower by 0.2 to 0.9 eV. 126 reactions' tops moved by 0.15 eV (13% of their mean distance from the gas's level): 12 were lower by 0.2 to 1.3 eV, and 14 higher by 0.2 to 1.0. So the fastest rate at 250 °C moved over a hundredfold on 17 of 75 faces. Both searches share their potentials and their rules for sites, and can miss the same path. These are calculated steps on ideal slabs, and no forecast of whether or where a film grows, even where the methods agree. A rule that we built on such steps called 22 of 50 published cases of selective deposition rightly (44%), where always saying “no selectivity” gets 25."], "members": [{"member": "Hf(NMe₂)₄ [tetrakis(dimethylamido)hafnium]", "r²SCAN+rVV10": -0.66, "rev-vdW-DF2": -0.55, "optB88-vdW": -0.85}, {"member": "HfCl₄ [hafnium tetrachloride]", "note": "It binds more strongly beyond a barrier to its entry.", "r²SCAN+rVV10": -0.36, "rev-vdW-DF2": -0.32, "optB88-vdW": -0.48}, {"member": "Mo(PhEt)₂ [bis(ethylbenzene)molybdenum]", "r²SCAN+rVV10": -0.8, "rev-vdW-DF2": -0.63, "optB88-vdW": -0.93}, {"member": "MoCl₅ [molybdenum pentachloride]", "r²SCAN+rVV10": -5.56, "rev-vdW-DF2": -4.86, "optB88-vdW": -4.8}, {"member": "MoF₆ [molybdenum hexafluoride]", "r²SCAN+rVV10": -4.14, "rev-vdW-DF2": -2.99, "optB88-vdW": -3.42}, {"member": "MoOCl₄ [tetrachlorooxomolybdenum]", "note": "It's held by a transfer of charge, with no bond, and so this depends on its coverage.", "r²SCAN+rVV10": -2.96, "rev-vdW-DF2": -2.43, "optB88-vdW": -2.72}, {"member": "MoO₂Cl₂ [dichlorodioxomolybdenum]", "r²SCAN+rVV10": -4.48, "rev-vdW-DF2": -3.81, "optB88-vdW": -3.86}, {"member": "Ru(EtCp)₂ [bis(ethylcyclopentadienyl)ruthenium]", "r²SCAN+rVV10": -0.73, "rev-vdW-DF2": -0.58, "optB88-vdW": -0.81}]}, {"quantity": "the energy of the fastest reaction's top on the layer with one molecule missing, from the reactants, in eV"}]}